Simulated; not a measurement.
{"reaction": "Ir(EtCp) + Cl2 → Ir(EtCp)Cl2", "what": "Oxidative addition in the gas: the metal inserts into the Cl–Cl bond of Cl2.", "abbreviations": {"EtCp": "ethylcyclopentadienyl, C7H9"}, "about": "One reaction of two uncharged molecules in the gas. The first is a precursor for atomic layer or chemical vapour deposition, a fragment of one or the product of its earlier exchanges, and the other a co-reactant, etchant, by-product or radical that it may meet. Such reactions run where doses overlap, and are only analogues of those on a surface. The reaction was listed by rule, so the same pair may react faster in another way, and its molecules may never have been made. Each is taken as a monomer, though some, such as BH3 and many of Al's, dimerise. Formulas show which atoms are joined, and no multiple bonds.", "method": {"program": "PySCF 2.15.1, in Gaussian basis sets with density fitting. Elements beyond Kr have scalar-relativistic core potentials, and lighter ones no relativity.", "search": "The learned potential OrbMol-v2 searched each molecule's shapes, conformers and spins. It sought the path from random guesses with the bonds half made, and by drawing the free molecules together, and followed each saddle down on both sides. Isomers of one complex are taken to interconvert freely.", "structures": "The lowest few forms of each molecule and the lowest path's saddles were relaxed in ωB97X-D3(BJ), in def2-TZVP with def2-SVP on C and H. So were that path's intermediates, and the reactants' complex and the deepest one where the potential binds them by over 34 kJ/mol, in one whole spin. That functional also gave the harmonic vibrations (by finite differences), the dipoles, the Mayer bond orders and the Hirshfeld charges, whose free atoms are spherical, spin-restricted Hartree–Fock ones.", "energies": "Single points on those structures in def2-TZVPD, with no counterpoise correction. ωB97M-V is the main method, and each molecule has the spin that is lowest in it. Open shells are unrestricted, and so is a singlet saddle, pair's complex or molecule with a partly filled d shell, where ωB97X-D3(BJ) finds that lower. Those states were tested for stability only in that functional, from which the others start. The d⁰ molecules of Cr, Ru and Os were tested too, unless a doubt says otherwise, but are taken as open shells only where all four functionals prefer that by 8 kJ/mol or more, since exact exchange favours it. Other singlet molecules are restricted and untested. r²SCAN has no exact exchange, and usually puts barriers too low. Spin–orbit coupling is left out, but for the levels of free O, OH and halogen atoms, which are from separate first-order PBE0 runs in our DFT code.", "CCSD(T)": "On restricted Hartree–Fock orbitals with a frozen core, in def2-TZVPP, plus MP2's change on going to def2-QZVPP. It isn't extrapolated to a complete basis. Transition metals' outer s and p shells, and the d shells of Ga to Br and In to I, are correlated in these valence bases with no counterpoise correction, which overbinds their saddles and complexes (by up to 26 kJ/mol, or 39%, in a few tests in MP2).", "thermal_terms": "Ideal gases at 1 bar, of rigid rotors with unscaled harmonic vibrations, each in one conformer. The entropy of modes under about 100 cm⁻¹ is damped by Grimme's formula. All the methods share these terms.", "rates": "Transition-state theory from the free reactants over each saddle, with Eckart's tunnelling. That is in series with their meeting, as hard spheres 5 Å across, and with the products' parting, by detailed balance with such a meeting (or for a single product, with its falling apart at kT/h). They're forward rates, in the limit of high pressure, with any complex in a steady state. An error of 10 kJ/mol changes one eightfold at 300 °C. The shared entropies' error can be tenfold too, and isn't in the spread."}, "known_errors": ["Against measurements on small molecules, ωB97M-V missed three of our five marks. Its reaction enthalpies are off by 7 kJ/mol on average (8%) in 27 cases with no transition metal, which passed, and by 20 (24%) in 14 with one, which missed. Its 16 rates of abstraction are off threefold on average, which passed. Its 12 other rates are off twentyfold, and their changes between like cases by 106%, which missed. The worst are its only two of transition metals: Ti(NMe2)4 with NH3 is ten million times too slow, for no known reason, and Fe(CO)4 with H2, which changes spin, 20,000 times too fast. Its 20 activation energies are off by 7 kJ/mol (42%), which missed. In that order CCSD(T), which lacks that Ti case, is off by 6%, 16%, elevenfold, eightfold and 21%. Four more cases have no calculated rate. Nearly all the rates are of silanes and germanes, and none is of Mo, W, Ru, Rh or Ir, nor of an exchange between centres, a silylation, an addition to an oxo or a transfer of O.", "In 47 random cases with a rate, most of them small, a separate search from other random starts gave one over ten times higher in 1 (2%), by 300,000 times, and over ten times lower in 2.", "DFT refines only the potential's lowest saddle for a stage, unless that fails. "], "molecules": {"Ir(EtCp)": {"spin": "triplet", "other_spins_over_it_kJ_mol": {"singlet": {"ωB97M-V": 31.9, "PW6B95-D3(BJ)": 19.2, "PBE0-D3(BJ)": 24.8, "r²SCAN-D4": 25.7}}, "charges_e": ["Ir +0.04"], "dipole_D": 0.47, "symmetry_number": 1}, "Cl2": {"spin": "singlet", "reacting_bonds": ["Cl–Cl 1.98 Å, order 1.10"], "charges_e": ["Cl -0.00"], "dipole_D": 0.0, "symmetry_number": 2}, "Ir(EtCp)Cl2": {"spin": "singlet", "reacting_bonds": ["Ir–Cl 2.28 Å, order 0.90", "Ir–Cl 2.28 Å, order 0.88"], "charges_e": ["Ir +0.23"], "dipole_D": 7.96, "symmetry_number": 1}}, "the_parted_bond_in_the_product": "Cl–Cl 3.22 Å, order 0.00", "reaction_enthalpy_at_298_K_kJ_mol": {"ωB97M-V": -584.9, "PW6B95-D3(BJ)": -591.0, "PBE0-D3(BJ)": -593.9, "r²SCAN-D4": -605.3, "CCSD(T)": -609.9, "range": "25.0 kJ/mol, 4% of their mean size", "signs": "agree"}, "of_which_zero_point_kJ_mol": 10.9, "reaction_entropy_at_298_K_J_mol_K": -173.3, "ωB97M-V_reaction_free_energy_at_1_bar_kJ_mol": {"100 °C": -519.7, "200 °C": -501.7, "300 °C": -483.7, "400 °C": -465.7}, "paths": [{"whole_spin": "singlet", "tries": 76, "path": "The lowest found. A lower one may exist.", "stages": [{"no_barrier": "On the potential the free reactants can fall together into the product with no barrier. ωB97X-D3(BJ) single points at 26 places on that approach, from +45 to -632 kJ/mol over those molecules in their lowest spins, show none over 4 kJ/mol, though one between two of them wouldn't show, and that functional and basis tend to bind more than ωB97M-V does."}]}, {"whole_spin": "triplet", "tries": 88, "path": "The lowest found. A lower one may exist.", "stages": [{"no_barrier": "On the potential the free reactants can fall together into the product with no barrier. ωB97X-D3(BJ) single points at 19 places on that approach, from +6 to -513 kJ/mol over those molecules in their lowest spins, show none over 4 kJ/mol, though one between two of them wouldn't show, and that functional and basis tend to bind more than ωB97M-V does."}], "lowest_complexes_found": [{"what": "the reactants' complex", "enthalpy_over_the_free_reactants_at_298_K_kJ_mol": {"ωB97M-V": -12.4, "PBE0-D3(BJ)": -16.3, "r²SCAN-D4": -23.7, "range": "11.3 kJ/mol, 65% of their mean size", "signs": "agree"}, "entropy_at_298_K_J_mol_K": -126.8, "parting": ["Cl–Cl 1.99 Å, order 1.07"], "forming": ["Ir–Cl 6.88 Å, order 0.00", "Ir–Cl 4.96 Å, order 0.00"], "charge_on_the_first_reactants_atoms_e": 0.01, "spin_on_them": 1.98}]}], "rates": {"whole_spin": "singlet", "no_saddle": "The methods enter only by the reaction's free energy, so their agreement says nothing of the rate's error.", "°C": [100, 200, 300, 400], "log10_rate_constant_cm3_per_molecule_and_s": {"hard spheres": [-9.5, -9.5, -9.4, -9.4]}, "ωB97M-V_log10_chance_per_collision": [0.0, 0.0, 0.0, 0.0], "ωB97M-V_limited_at_300_°C_by": "the reactants' meeting, so this is only a ceiling, and the need to line up can make the real rate far lower"}, "doubts": ["A single product has to lose its energy in collisions, so at a reactor's low pressure the rate can be far lower, or the product may fall apart in another way.", "An open 5d shell has strong spin–orbit coupling, which is left out, and can move these energies by tens of kJ/mol.", "Some of these results are doubtful; see the notes after them."], "notes_on_the_results": {"doubts": ["A complex didn't converge in PW6B95-D3(BJ).", "The rate is the singlet path's, which the reactants in their lowest spins can reach only by a change of spin. That crossing wasn't calculated, and can make it far slower."]}, "run_times": ["search over shapes, conformers and spins, with the learned potential OrbMol-v2, 3 runs (2 to 19 atoms): 12 to 143 s each on 4 vCPUs (AMD EPYC).", "ωB97X-D3(BJ) relaxations and vibrations, and single points in four functionals, in PySCF (17 atoms): 2,548 s on 16 vCPUs (AMD EPYC).", "ωB97X-D3(BJ) relaxations and vibrations, and single points in four functionals, in PySCF (2 atoms): 15 s on 4 vCPUs (Intel Xeon).", "ωB97X-D3(BJ) relaxations and vibrations, and single points in four functionals, in PySCF (19 atoms): 3,783 s on 8 vCPUs (AMD EPYC).", "search for a reaction's path, with the learned potential OrbMol-v2, 2 runs (19 atoms): 277 to 424 s each on 16 vCPUs (AMD EPYC, Intel Xeon).", "ωB97X-D3(BJ) single points along a path, in PySCF, 2 runs (19 atoms): 2,129 to 2,415 s each on 8 vCPUs (AMD EPYC, Intel Xeon).", "ωB97X-D3(BJ) relaxation of a complex, its vibrations, and single points in four functionals, in PySCF (19 atoms): 6,243 s on 8 vCPUs (AMD EPYC).", "CCSD(T) in a triple-zeta basis, and MP2 in that and a quadruple-zeta one, in PySCF, 2 runs (17 to 19 atoms): 9,728 to 21,316 s each on 32 vCPUs (AMD EPYC).", "CCSD(T) in a triple-zeta basis, and MP2 in that and a quadruple-zeta one, in PySCF (2 atoms): 20 s on 4 vCPUs (AMD EPYC)."]}